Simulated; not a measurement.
{"material": "R-3m B₆As(10-11) on Fm-3m MgO(100)", "family": "junctions of semiconductors and insulators", "design": {"substrate": "MgO", "film": "B6As", "fit": 1}, "method": "One abrupt interface between two stoichiometric slabs in vacuum, at 0 K, with the film strained to the substrate. Indices are on the axes of each space group's standard setting. Each crystal was relaxed beforehand in r²SCAN+rVV10 in VASP. The learned potential PET-MAD ranked its faces and endings, and with D3 chose the arrangement, and but for magnetic metals and some other magnets set the film's thinning and inner displacements and each slab's far face, which DFT holds as they are. r²SCAN+rVV10 in our DFT code (PAW, 480 eV, dipole correction) relaxed up to 6 Å on each side of the interface, and the same atoms of each slab alone, for up to three pairs of endings. The values are those of the pair with the highest work of separation less the cost of its two cuts, which is the potential's less what the bare slabs gain in DFT. Band edges are those of the unstrained bulk crystals in HSE06, plus any spin–orbit shift from r²SCAN in VASP, lined up by the atoms' potentials in each slab's middle, and followed to the interface along any field there.", "check_against_measurements": {"summary": "The valence offsets were compared with published measurements on 103 pairs, whatever face was measured, and the conduction offsets on 40, many of them derived from measured gaps. They were 0.91 and 0.93 eV off (root mean square). Half of the valence offsets were within 0.38 eV, but 19 missed by over 1 eV, and the worst by 3.9 eV. Sorted afterwards, those with a face that is said to be made neutral by a partly filled plane, or with a warning of a field, did no better than predicting no change, and those with a gap of over 6 eV were about 1.2 eV off. The work and the dipole are unchecked. About a fifth of the library was added after this comparison: most of its magnets, ordered alloys and semimetals, every crystal of over 24 atoms, and those with Pr, Nd or a noble gas.", "properties": {"valence offset": {"bar": "missed, with a mean error in a change of 0.92 eV, against a bar of 0.35 and 1.76 for predicting no change", "least_change_taken_as_resolved": "0.95 eV"}, "conduction offset": {"bar": "missed, with a mean error in a change of 0.70 eV, against a bar of 0.35 and 1.42 for predicting no change", "least_change_taken_as_resolved": "0.95 eV"}}}, "known_limit": "Our DFT code often warns that a k-mesh, which is shifted off Γ, lacks the crystal's symmetry. For 107 bulk crystals with that warning, the HSE06 gaps were within 0.1 eV of VASP's. Its effect on the slabs is untested.", "warnings": ["Nothing tests how far the two crystals would react in time, or whether this interface could be grown. Other faces, endings or oxygen contents can give very different values."], "caution": "Some of these results are doubtful; see the notes after them.", "substrate": {"formula": "MgO", "space_group": "Fm-3m", "lattice_lengths_A": [4.185, 4.185, 4.185], "face": "(100)", "cells_in_the_ending": 1, "outer_planes_before_relaxing": "MgO, MgO at 2.1 Å", "on_the_relaxed_bare_face": "each element's outermost atom lies at a depth of 0.0 Å for O and 0.0 Å for Mg", "hse06_gap_eV": 6.69, "r2scan_rvv10_gap_without_spin_orbit_coupling_eV": 5.78, "spin_orbit_coupling_included": false, "bare_ionisation_energy_eV": 6.3, "bare_electron_affinity_eV": -0.39}, "film": {"formula": "B6As", "space_group": "R-3m", "lattice_lengths_A": [6.13, 6.13, 11.879], "face": "(10-11)", "cells_in_the_ending": 1, "outer_planes_before_relaxing": "As, B₂ at 0.5 Å, B₂ at 1.1 Å, B₄ at 1.9 Å", "on_the_relaxed_bare_face": "each element's outermost atom lies at a depth of 0.0 Å for As and 0.9 Å for B", "note": "The lattice lengths are the unstrained crystal's, and the bare levels the strained film's.", "hse06_gap_eV": 3.39, "r2scan_rvv10_gap_without_spin_orbit_coupling_eV": 2.84, "spin_orbit_coupling_included": true, "bare_ionisation_energy_eV": 7.07, "bare_electron_affinity_eV": 3.67}, "fit": "2 cells of B₆As(10-11) on 6 of MgO(100), with [1-210] along [011], in 52.5 Å² and 220 atoms; the film is strained by +2.3% and −3.5% in the plane and +0.5% along its normal", "values": {"valence_offset_eV": -0.62, "conduction_offset_eV": -3.93, "work_of_separation_J_per_m2": 0.42, "shortest_distance_across_A": 2.77, "interface_dipole_eV": 0.14, "alignment": "staggered (type II), with the lower conduction edge in B₆As and the higher valence edge in MgO"}, "standard_errors": {}, "definitions": {"valence_offset_eV": "The film's valence edge less the substrate's.", "conduction_offset_eV": "The film's conduction edge less the substrate's.", "work_of_separation_J_per_m2": "The energy to part the interface into two relaxed slabs, with the film still strained.", "shortest_distance_across_A": "The shortest distance between an atom of the substrate and one of the film.", "interface_dipole_eV": "How far joining raises the film's levels against the substrate's, from where a common vacuum level puts them."}, "search": ["the learned potential PET-MAD, with D3's dispersion, relaxed 32 placings, and has a work of separation of 0.73 J/m² for this one", "MgO ends, before relaxing and in one cell of its face, in MgO, MgO at 2.1 Å", "B₆As ends, before relaxing and in one cell of its face, in As, B₂ at 0.5 Å, B₂ at 1.1 Å, B₄ at 1.9 Å"], "other_endings": [], "bonding": "shortest distance across 2.77 Å (As–Mg, the film's atom first); contacts within 1.17 times their covalent radii and 0.7 Å of both atoms' shortest: As–Mg 3.8 per nm² at 2.77–2.78 Å", "structure": {"cell_A": [[5.918, 0.0, 0.0], [0.0, 8.877, 0.0], [0.0, 0.0, 51.84]], "symbols": "Mg O Mg O Mg O Mg O Mg O Mg O Mg O Mg O Mg O Mg O Mg O Mg O Mg O Mg O Mg O Mg O Mg O Mg O Mg O Mg O Mg O Mg O Mg O Mg O Mg O Mg O Mg O Mg O Mg O Mg O Mg O Mg O Mg O Mg O Mg O Mg O Mg O Mg O Mg O Mg O Mg O Mg O Mg O Mg O Mg O Mg O Mg O Mg O Mg O Mg O Mg O Mg O Mg O Mg O As B B B B B B B B B B B B As As B B B B B B B B B B B B As As B B B B B B B B B B B B As As B B B B B B B B B B B B As As B B B B B B B B B B B B As As B B B B B B B B B B B B As As B B B B B B B B B B B B As As B B B B B B B B B B B B As", "substrate_atoms": 108, "positions_from_the_learned_potential_A": [[5.92, 8.88, 6.68], [1.48, 1.48, 6.67], [1.48, 1.48, 8.77], [5.92, 8.88, 8.79], [2.96, 2.96, 10.87], [1.48, 1.48, 10.89], [1.48, 1.48, 12.97], [0.0, 2.96, 12.97], [0.0, 0.0, 15.06], [1.48, 1.48, 15.06], [1.48, 1.48, 17.15], [2.96, 0.0, 17.15], [0.0, 0.0, 19.27], [1.48, 1.48, 19.22], [1.48, 1.48, 21.37], [0.0, 8.87, 21.32], [0.0, 0.0, 23.55], [1.48, 1.48, 23.4], [5.92, 2.96, 6.68], [1.48, 4.44, 6.67], [1.48, 4.44, 8.77], [5.92, 2.96, 8.79], [2.96, 5.92, 10.87], [1.48, 4.44, 10.89], [1.48, 4.44, 12.97], [0.0, 5.92, 12.97], [0.0, 2.96, 15.06], [1.48, 4.44, 15.06], [1.48, 4.44, 17.15], [2.96, 2.96, 17.15], [0.0, 2.96, 19.27], [1.48, 4.44, 19.22], [1.48, 4.43, 21.37], [0.0, 2.96, 21.31], [0.0, 2.95, 23.45], [1.47, 4.45, 23.43], [5.92, 5.92, 6.68], [1.48, 7.4, 6.67], [1.48, 7.4, 8.77], [5.92, 5.92, 8.79], [2.96, 8.88, 10.87], [1.48, 7.4, 10.89], [1.48, 7.4, 12.97], [0.0, 8.88, 12.97], [0.0, 5.92, 15.06], [1.48, 7.4, 15.06], [1.48, 7.4, 17.15], [2.96, 5.92, 17.15], [0.0, 5.92, 19.27], [1.48, 7.4, 19.22], [1.48, 7.4, 21.37], [0.0, 5.92, 21.31], [0.0, 5.92, 23.44], [1.5, 7.39, 23.43], [2.96, 8.88, 6.68], [4.44, 1.48, 6.67], [4.44, 1.48, 8.77], [2.96, 8.88, 8.79], [5.92, 2.96, 10.87], [4.44, 1.48, 10.89], [4.44, 1.48, 12.97], [2.96, 2.96, 12.97], [2.96, 0.0, 15.06], [4.44, 1.48, 15.06], [4.44, 1.48, 17.15], [5.92, 8.88, 17.15], [2.96, 8.88, 19.27], [4.44, 1.48, 19.22], [4.44, 1.48, 21.37], [2.96, 8.87, 21.31], [2.96, 0.01, 23.45], [4.44, 1.48, 23.4], [2.96, 2.96, 6.68], [4.44, 4.44, 6.67], [4.44, 4.44, 8.77], [2.96, 2.96, 8.79], [5.92, 5.92, 10.87], [4.44, 4.44, 10.89], [4.44, 4.44, 12.97], [2.96, 5.92, 12.97], [2.96, 2.96, 15.06], [4.44, 4.44, 15.06], [4.44, 4.44, 17.15], [5.92, 2.96, 17.15], [2.96, 2.96, 19.27], [4.44, 4.44, 19.22], [4.44, 4.43, 21.37], [2.96, 2.97, 21.31], [2.96, 2.96, 23.55], [4.45, 4.45, 23.43], [2.96, 5.92, 6.68], [4.44, 7.4, 6.67], [4.44, 7.4, 8.77], [2.96, 5.92, 8.79], [5.92, 8.88, 10.87], [4.44, 7.4, 10.89], [4.44, 7.4, 12.97], [2.96, 8.88, 12.97], [2.96, 5.92, 15.06], [4.44, 7.4, 15.06], [4.44, 7.4, 17.15], [5.92, 5.92, 17.15], [2.96, 5.92, 19.27], [4.44, 7.4, 19.22], [4.44, 7.4, 21.37], [2.96, 5.92, 21.31], [2.96, 5.91, 23.45], [4.43, 7.39, 23.43], [2.96, 1.41, 45.17], [2.96, 6.83, 44.23], [2.96, 5.16, 44.16], [4.41, 5.98, 43.82], [1.51, 5.98, 43.82], [1.98, 7.53, 42.95], [3.94, 7.53, 42.95], [3.9, 4.47, 42.87], [2.02, 4.47, 42.87], [1.59, 6.01, 42.06], [4.34, 6.01, 42.06], [2.96, 6.93, 41.59], [2.96, 5.15, 41.37], [2.96, 1.54, 40.91], [2.96, 8.2, 40.04], [2.96, 4.61, 39.64], [2.96, 2.79, 39.38], [1.35, 8.18, 38.92], [4.57, 8.17, 38.92], [2.03, 5.28, 38.13], [3.89, 5.29, 38.13], [0.93, 6.67, 37.98], [4.99, 6.66, 37.98], [4.58, 8.21, 37.19], [1.35, 8.23, 37.2], [2.96, 4.72, 36.73], [2.96, 2.91, 36.47], [2.96, 8.2, 36.07], [2.96, 5.97, 35.17], [2.96, 2.39, 34.77], [2.96, 0.57, 34.51], [1.35, 5.96, 34.05], [4.57, 5.94, 34.05], [4.99, 7.5, 33.26], [0.93, 7.51, 33.26], [3.89, 0.01, 33.11], [2.03, 0.0, 33.11], [4.58, 5.99, 32.32], [1.35, 6.0, 32.33], [2.96, 2.5, 31.86], [2.96, 0.69, 31.6], [2.96, 5.99, 31.18], [2.96, 3.78, 30.33], [2.96, 0.06, 29.95], [2.96, 7.16, 29.53], [4.34, 8.13, 29.16], [1.59, 8.13, 29.16], [2.04, 0.87, 28.63], [3.89, 0.86, 28.63], [3.94, 6.73, 28.05], [1.99, 6.73, 28.05], [1.54, 8.49, 27.42], [4.39, 8.5, 27.43], [2.96, 0.64, 27.15], [2.97, 7.71, 26.93], [2.97, 2.72, 26.27], [0.0, 5.85, 45.17], [0.0, 2.39, 44.23], [0.0, 0.73, 44.16], [1.45, 1.54, 43.82], [4.47, 1.54, 43.82], [4.94, 3.09, 42.95], [0.98, 3.09, 42.95], [0.94, 0.03, 42.87], [4.98, 0.03, 42.87], [4.54, 1.57, 42.06], [1.38, 1.57, 42.06], [0.0, 2.49, 41.59], [0.0, 0.71, 41.37], [0.0, 5.98, 40.91], [0.0, 3.76, 40.04], [0.0, 0.17, 39.64], [5.92, 7.23, 39.38], [4.31, 3.74, 38.92], [1.61, 3.73, 38.92], [4.99, 0.84, 38.13], [0.93, 0.85, 38.13], [3.89, 2.23, 37.98], [2.03, 2.23, 37.98], [1.62, 3.77, 37.19], [4.31, 3.79, 37.2], [0.01, 0.28, 36.73], [0.0, 7.35, 36.47], [0.0, 3.76, 36.07], [0.0, 1.54, 35.17], [0.0, 6.83, 34.77], [5.92, 5.01, 34.51], [4.31, 1.52, 34.05], [1.61, 1.5, 34.05], [2.03, 3.06, 33.26], [3.89, 3.07, 33.26], [0.93, 4.45, 33.11], [4.99, 4.44, 33.11], [1.62, 1.55, 32.32], [4.31, 1.57, 32.33], [0.01, 6.94, 31.86], [0.0, 5.12, 31.6], [0.0, 1.56, 31.24], [0.0, 8.19, 30.32], [0.0, 4.66, 29.82], [0.0, 2.91, 29.78], [1.38, 3.77, 29.17], [4.55, 3.77, 29.17], [4.97, 5.19, 28.12], [0.96, 5.19, 28.12], [0.96, 2.17, 28.56], [4.96, 2.17, 28.56], [4.5, 3.45, 27.41], [1.43, 3.45, 27.41], [0.01, 4.23, 26.96], [0.0, 2.42, 27.1], [0.01, 0.34, 26.27]], "relaxed_positions_A": [[5.92, 8.88, 6.68], [1.48, 1.48, 6.67], [1.48, 1.48, 8.77], [5.92, 8.88, 8.79], [2.96, 2.96, 10.87], [1.48, 1.48, 10.89], [1.48, 1.48, 12.97], [0.0, 2.96, 12.97], [0.0, 0.0, 15.06], [1.48, 1.48, 15.06], [1.48, 1.48, 17.15], [2.96, 0.0, 17.15], [0.0, 0.0, 19.26], [1.48, 1.48, 19.25], [1.48, 1.48, 21.36], [0.0, 8.87, 21.35], [0.0, 0.0, 23.48], [1.48, 1.48, 23.44], [5.92, 2.96, 6.68], [1.48, 4.44, 6.67], [1.48, 4.44, 8.77], [5.92, 2.96, 8.79], [2.96, 5.92, 10.87], [1.48, 4.44, 10.89], [1.48, 4.44, 12.97], [0.0, 5.92, 12.97], [0.0, 2.96, 15.06], [1.48, 4.44, 15.06], [1.48, 4.44, 17.15], [2.96, 2.96, 17.15], [0.0, 2.96, 19.25], [1.48, 4.44, 19.25], [1.48, 4.44, 21.36], [0.0, 2.97, 21.34], [0.0, 2.96, 23.43], [1.47, 4.45, 23.48], [5.92, 5.92, 6.68], [1.48, 7.4, 6.67], [1.48, 7.4, 8.77], [5.92, 5.92, 8.79], [2.96, 8.88, 10.87], [1.48, 7.4, 10.89], [1.48, 7.4, 12.97], [0.0, 8.88, 12.97], [0.0, 5.92, 15.06], [1.48, 7.4, 15.06], [1.48, 7.4, 17.15], [2.96, 5.92, 17.15], [0.0, 5.92, 19.25], [1.48, 7.4, 19.25], [1.48, 7.4, 21.36], [0.0, 5.92, 21.35], [0.0, 5.93, 23.43], [1.49, 7.39, 23.49], [2.96, 8.88, 6.68], [4.44, 1.48, 6.67], [4.44, 1.48, 8.77], [2.96, 8.88, 8.79], [5.92, 2.96, 10.87], [4.44, 1.48, 10.89], [4.44, 1.48, 12.97], [2.96, 2.96, 12.97], [2.96, 0.0, 15.06], [4.44, 1.48, 15.06], [4.44, 1.48, 17.15], [5.92, 8.88, 17.15], [2.96, 8.88, 19.25], [4.44, 1.48, 19.25], [4.44, 1.48, 21.36], [2.96, 8.87, 21.34], [2.96, 0.01, 23.42], [4.44, 1.48, 23.44], [2.96, 2.96, 6.68], [4.44, 4.44, 6.67], [4.44, 4.44, 8.77], [2.96, 2.96, 8.79], [5.92, 5.92, 10.87], [4.44, 4.44, 10.89], [4.44, 4.44, 12.97], [2.96, 5.92, 12.97], [2.96, 2.96, 15.06], [4.44, 4.44, 15.06], [4.44, 4.44, 17.15], [5.92, 2.96, 17.15], [2.96, 2.96, 19.26], [4.44, 4.44, 19.25], [4.44, 4.44, 21.36], [2.96, 2.97, 21.35], [2.96, 2.96, 23.48], [4.45, 4.45, 23.48], [2.96, 5.92, 6.68], [4.44, 7.4, 6.67], [4.44, 7.4, 8.77], [2.96, 5.92, 8.79], [5.92, 8.88, 10.87], [4.44, 7.4, 10.89], [4.44, 7.4, 12.97], [2.96, 8.88, 12.97], [2.96, 5.92, 15.06], [4.44, 7.4, 15.06], [4.44, 7.4, 17.15], [5.92, 5.92, 17.15], [2.96, 5.92, 19.25], [4.44, 7.4, 19.25], [4.44, 7.4, 21.36], [2.96, 5.92, 21.35], [2.96, 5.92, 23.43], [4.43, 7.39, 23.49], [2.96, 1.41, 45.19], [2.96, 6.83, 44.24], [2.96, 5.17, 44.18], [4.41, 5.99, 43.84], [1.51, 5.99, 43.84], [1.98, 7.53, 42.97], [3.94, 7.53, 42.97], [3.9, 4.47, 42.88], [2.02, 4.47, 42.88], [1.59, 6.01, 42.08], [4.34, 6.01, 42.08], [2.96, 6.94, 41.61], [2.96, 5.15, 41.38], [2.96, 1.54, 40.93], [2.96, 8.2, 40.06], [2.96, 4.61, 39.65], [2.96, 2.8, 39.4], [1.35, 8.18, 38.93], [4.57, 8.17, 38.93], [2.03, 5.29, 38.15], [3.89, 5.29, 38.15], [0.93, 6.67, 37.99], [4.99, 6.67, 38.0], [4.58, 8.21, 37.21], [1.35, 8.23, 37.21], [2.97, 4.73, 36.75], [2.96, 2.91, 36.49], [2.96, 8.2, 36.09], [2.96, 5.98, 35.19], [2.96, 2.39, 34.78], [2.96, 0.57, 34.53], [1.35, 5.96, 34.06], [4.57, 5.95, 34.06], [4.99, 7.5, 33.28], [0.93, 7.51, 33.28], [3.89, 0.01, 33.12], [2.03, 0.01, 33.13], [4.58, 5.99, 32.34], [1.35, 6.01, 32.34], [2.97, 2.51, 31.88], [2.96, 0.69, 31.62], [2.96, 5.98, 31.2], [2.96, 3.78, 30.33], [2.96, 0.05, 29.97], [2.96, 7.16, 29.56], [4.34, 8.13, 29.17], [1.58, 8.13, 29.18], [2.05, 0.85, 28.64], [3.88, 0.85, 28.64], [3.95, 6.72, 28.08], [1.98, 6.72, 28.08], [1.52, 8.51, 27.43], [4.41, 8.51, 27.43], [2.96, 0.65, 27.15], [2.96, 7.74, 27.0], [2.96, 2.68, 26.24], [0.0, 5.85, 45.19], [0.0, 2.39, 44.24], [0.01, 0.73, 44.18], [1.45, 1.55, 43.84], [4.47, 1.55, 43.84], [4.94, 3.09, 42.97], [0.98, 3.09, 42.97], [0.94, 0.03, 42.88], [4.98, 0.04, 42.88], [4.55, 1.58, 42.08], [1.38, 1.58, 42.08], [0.0, 2.5, 41.61], [0.0, 0.71, 41.38], [0.0, 5.98, 40.93], [0.0, 3.76, 40.06], [0.0, 0.17, 39.65], [5.92, 7.23, 39.4], [4.31, 3.75, 38.93], [1.61, 3.73, 38.93], [4.99, 0.85, 38.15], [0.93, 0.85, 38.15], [3.89, 2.23, 37.99], [2.03, 2.23, 38.0], [1.62, 3.78, 37.21], [4.31, 3.79, 37.21], [0.01, 0.29, 36.75], [0.01, 7.35, 36.49], [0.0, 3.76, 36.09], [0.0, 1.54, 35.19], [0.0, 6.83, 34.78], [5.92, 5.01, 34.53], [4.31, 1.52, 34.06], [1.61, 1.51, 34.06], [2.03, 3.07, 33.28], [3.89, 3.07, 33.28], [0.93, 4.45, 33.12], [4.99, 4.45, 33.13], [1.62, 1.55, 32.34], [4.31, 1.57, 32.34], [0.01, 6.94, 31.88], [0.01, 5.13, 31.62], [0.01, 1.55, 31.26], [0.0, 8.18, 30.33], [0.01, 4.65, 29.85], [0.01, 2.9, 29.8], [1.38, 3.75, 29.18], [4.55, 3.75, 29.18], [4.97, 5.19, 28.16], [0.96, 5.19, 28.16], [0.96, 2.16, 28.57], [4.97, 2.16, 28.57], [4.48, 3.42, 27.42], [1.45, 3.42, 27.42], [0.0, 4.18, 27.03], [0.0, 2.38, 27.11], [0.0, 0.34, 26.23]], "largest_force_eV_per_A": 0.053}, "notes_on_the_results": {"warnings": ["Alone, the slab of B₆As has states deep in its gap, as a face that isn't fully reconstructed does. Its bare levels, the dipole and the work may therefore be far from a real surface's, and so may the line-up where the crystals hardly bond.", "The joined cell has next to no gap in r²SCAN, so the offsets depend on how the states there are filled."]}, "run_times": ["structure search with the learned potential PET-MAD and D3 (220 atoms): 539 s on 16 vCPUs (AMD EPYC).", "r²SCAN+rVV10 potentials and edges of a bulk crystal in our DFT code, 2 runs (2 to 14 atoms): 6 s each on 16 vCPUs (AMD EPYC, Intel Xeon).", "HSE06 band edges of a bulk crystal in our DFT code, 2 runs (2 to 14 atoms): 4 to 7 s each on 16 vCPUs (AMD EPYC).", "r²SCAN+rVV10 relaxation of a slab in our DFT code, 3 runs (108 to 220 atoms): 67 to 457 s each on 16 vCPUs (AMD EPYC).", "r²SCAN+rVV10 single point of a slab in our DFT code, 3 runs (108 to 220 atoms): 34 to 260 s each on 16 vCPUs (AMD EPYC)."]}